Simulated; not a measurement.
{"film": "amorphous In–Ga–Zn oxide (In:Ga:Zn = 2:1:2)", "defect": "an added H₂ molecule", "series": "H₂ molecules in amorphous In–Ga–Zn oxide (In:Ga:Zn = 2:1:2), from site to site", "method": "Plane-wave PAW DFT in our DFT code, at the one k-point (¼, ¼, ¼) and at the film's own fixed lattice. r²SCAN found the structures, with the middle of a smooth cutoff at 330 eV in the searches and then at 540 eV. HSE06, DD-PBE0 and HISS are single points at those structures, at 510 eV. DD-PBE0 has 1/ε∞ = 0.265 of exact exchange, by the film's calculated ε∞, and HISS is a double range-separated hybrid. An even number of electrons was relaxed without spin, and then tested for a lower magnetic state in r²SCAN, but in the hybrids only at saddles with a narrow gap. \"HSE06, relaxed\" is no single point, but has each structure converged again in HSE06. At each charge DFT relaxed starting structures about the site, and for a full shell that stayed there a learned potential proposed more. The lowest form at the site was taken, which needn't be the lowest in the cell. Where hops were searched, it then settled, step by step, into any lower minimum that it reaches with its electrons kept, either over less than 0.2 eV or, if that minimum is no hop away, by a way no higher than its lowest hop. Values are for the settled form unless they say otherwise. Only intact H₂ was searched, and a split pair may lie lower. Its turning is treated as a harmonic vibration, which is crude in a wide void. A hop moves an O or H by over 1.5 Å to another site, or changes what an H is bonded to. It keeps any trapped electrons at every minimum and saddle on its way, and in r²SCAN has a barrier back of at least 0.15 eV. Its barrier is r²SCAN's highest saddle over the start, with no zero-point energy or correction for images. Where it has several, those within 0.1 eV of that one were tested too, and some lower ones, as where its prefactor is large. Its rate adds the waiting time over any of them that lengthens the wait by a quarter or more in some method. An untested one may still be the slowest. A rate is along that one way, and counts no time in any minimum but the start. A hop's end may fall further. A single hop may be undone, so these aren't the activation energies of diffusion. Climbing-image nudged elastic bands (NEBs) ran towards the likeliest neighbouring minima. A saddle was sought at each hump, and any that converged was relaxed down both sides, until saddles, or NEBs with no hump, joined the two ends, or a few rounds had run. The lowest hops found are given, with each sort of end in turn. Rates are from harmonic transition-state theory with quantum modes and no thermal expansion, times Skodje and Truhlar's tunnelling factor for a parabolic barrier. A prefactor is one saddle's rate divided by exp(−barrier/kT), so it includes the zero-point energy, which the barrier leaves out. Every method's rate has r²SCAN's prefactor, in which any other mode within 15 cm⁻¹ of zero counts as 15. The modes are the whole cell's, at the lower cutoff. Structures and charges are r²SCAN's. In, Ga and Zn count as bonded to O within 2.65, 2.35 and 2.5 Å, and to H within 2.45, 2.2 and 2.25. A bond to O is broken or made if it passes that by 0.15 Å on both sides. Coordinates are in Å from the O, the vacant site, the H or the middle of two H.", "film's_making": "The film is modelled by 7 cubic, periodic and stoichiometric cells of 161 atoms, with no surface and no hydrogen of their own. A learned potential cooled each from a melt, at 10 K/ps from 1,900 to 700 K, at no pressure. 1 more of this film's cells was dropped for beginning to crystallise. r²SCAN relaxed the cells to zero pressure, though a cube keeps a shear stress of about 1 GPa, and aged them: it put a vacancy (neutral, and +2) or a proton at each O, or a hydride beside each metal atom, relaxed, undid that and relaxed again, and kept any form that was over 0.04 eV lower with no O–O or metal–metal bond. A wider search can still find lower ones. A sputtered or ALD film isn't made so, and its structure may differ.", "known_errors": "At 34 sites r²SCAN's search was repeated with twice the effort and another seed. Of their 50 lowest barriers, 37 stayed within 0.05 eV. The rest moved by a median of 24%, and three several-fold, mostly as the defect began in another form. At the full cutoff and with opposite finite differences, 12 hops' r²SCAN prefactors moved by 0.08 of a decade (root mean square; 20%), but the harmonic approximation itself wasn't tested. Converged again in cells eight times as large, in r²SCAN at the lower cutoff, 61 barriers moved by 0.10 eV (root mean square; 12% of their mean), and most where the defect rearranges the film widely. Nine more had saddles whose filled level lay over r²SCAN's conduction edge or within 0.3 eV of it, and at least four of those ionised. Even with their electrons kept at the defect, the nine fell by 25% on average (17% in HSE06 at those structures), and two by over 75%. At the same structures, 31 r²SCAN barriers differed in VASP by 0.05 eV (root mean square; 6%). Against the RPA at the same structures, 36 barriers of defects with H were on average 12% lower in r²SCAN, and 7 to 8% in HSE06 and DD-PBE0, while HISS's scattered by 12%. For 24 of bare vacancies, the root mean square difference was 5% in HSE06 and DD-PBE0, 10% in r²SCAN and 14% in HISS.", "lab_check": "We found no measured barrier or rate that is known to be this defect's, so these values are unchecked. Models of films' anneals and transistors' drift that were built on like calculations have missed their tests against measurements.", "cell": {"atoms": "In28 Ga14 Zn28 O91", "side_Å": 12.71, "film's_density_g/cm³": 6.03}, "site": "cell 2, site 118, an O that was chosen beside its cell's widest void", "charges": [{"charge": "0", "start": {"hydrogen_is": "H₂", "hydrogen": [{"nearest_O_Å": 2.4, "other_H_Å": 0.75, "Bader_charge_e": -0.05}, {"nearest_O_Å": 2.303, "other_H_Å": 0.75, "Bader_charge_e": 0.03}]}, "search": "33 relaxations at neighbouring places, 27 NEBs and 36 saddles", "hops": [{"hop": "H₂ moves to another place", "saddles_on_the_way": 1, "H_moves_Å": [3.95, 3.28], "film's_change": {"furthest_move": "O by 0.10 Å"}, "saddle": {"its_unstable_mode_moves_most": "H", "hydrogen": [{"nearest_O_Å": 2.361, "other_H_Å": 0.743, "Bader_charge_e": 0.0}, {"nearest_O_Å": 2.367, "other_H_Å": 0.743, "Bader_charge_e": -0.01}], "atoms_within_3.5_Å_of_the_moving_H_xyz": "H 0.00 0.00 0.00; H 0.17 0.49 -0.53; O -0.26 -1.97 -1.27; Zn -1.47 1.70 0.81; O -2.34 0.59 -0.58; O 0.17 2.04 1.68; O 2.51 0.24 -0.82; In 2.11 1.43 0.87; In 1.90 -1.95 -0.87; In -2.01 -0.53 -2.38; O 1.96 -2.32 1.18; O -2.57 -1.83 1.37; In -1.78 -2.96 -0.20", "imaginary_wavenumber_cm⁻¹": 278}, "end": {"hydrogen_is": "H₂", "hydrogen": [{"nearest_O_Å": 2.411, "other_H_Å": 0.749, "Bader_charge_e": 0.02}, {"nearest_O_Å": 2.377, "other_H_Å": 0.749, "Bader_charge_e": -0.04}]}, "end_over_the_start_eV": {"r²SCAN": 0.03, "HSE06": 0.02, "DD-PBE0": 0.02, "HISS": 0.0, "HSE06, relaxed": 0.02}, "barrier_eV": {"r²SCAN": 0.38, "HSE06": 0.36, "DD-PBE0": 0.36, "HISS": 0.35, "HSE06, relaxed": 0.36}, "barrier's_range_across_methods": {"eV": 0.03, "percent_of_their_mean": 8}, "zero-point_change_eV": 0.0, "rates": {"100 °C": {"prefactor_THz": 5.6, "log10_of_the_rate_per_second": {"r²SCAN": 7.6, "HSE06": 7.9, "DD-PBE0": 7.9, "HISS": 8.0, "HSE06, relaxed": 7.9}, "range_in_decades": 0.4, "H's_rate_over_D's": 1.3}, "250 °C": {"prefactor_THz": 6.2, "log10_of_the_rate_per_second": {"r²SCAN": 9.1, "HSE06": 9.3, "DD-PBE0": 9.3, "HISS": 9.4, "HSE06, relaxed": 9.3}, "range_in_decades": 0.3, "H's_rate_over_D's": 1.3}, "400 °C": {"prefactor_THz": 6.5, "log10_of_the_rate_per_second": {"r²SCAN": 10.0, "HSE06": 10.1, "DD-PBE0": 10.1, "HISS": 10.2, "HSE06, relaxed": 10.1}, "range_in_decades": 0.2, "H's_rate_over_D's": 1.3}}}, {"hop": "from H₂ to one H on metal and a hydroxyl", "saddles_on_the_way": 2, "H_moves_Å": [0.93, 1.25], "film's_change": {"furthest_move": "In by 1.03 Å", "move_over_0.5_Å": "1 In and 2 O", "bonds_broken": "1 In–O and 1 Zn–O", "bonds_made": "2 In–O, 1 Ga–O and 2 Zn–O"}, "saddle": {"its_unstable_mode_moves_most": "H", "hydrogen": [{"nearest_O_Å": 2.271, "its_metals": "Zn at 1.85 Å (4 O)", "other_H_Å": 0.931, "Bader_charge_e": -0.38}, {"nearest_O_Å": 1.342, "next_O_Å": 2.65, "between_those_O_Å": 2.99, "nearest_O's_metals": "In at 2.17 Å (6 O), In at 2.17 Å (6 O), In at 2.28 Å (4 O)", "other_H_Å": 0.931, "Bader_charge_e": 0.36}], "atoms_within_3.5_Å_of_the_moving_H_xyz": "H 0.00 0.00 0.00; H 0.75 0.14 0.53; O -1.03 -0.26 -0.82; Zn 2.20 -0.80 -0.13; In 0.18 -1.45 -2.18; O 1.67 0.10 -2.05; In -1.95 -2.01 0.08; In -1.80 1.76 -1.51; O -2.11 -0.92 1.87; O -0.24 2.93 -0.73; O 1.62 -2.59 -0.85; In 1.83 2.16 -1.45; O -1.91 1.71 2.06; O 2.52 -1.36 1.83; Zn -1.28 0.22 3.22; Zn -1.01 3.14 1.12", "imaginary_wavenumber_cm⁻¹": 692}, "end": {"hydrogen_is": "one H on metal and a hydroxyl", "hydrogen": [{"nearest_O_Å": 2.584, "its_metals": "Zn at 1.67 Å (4 O), In at 2.37 Å (5 O)", "other_H_Å": 1.662, "Bader_charge_e": -0.48}, {"nearest_O_Å": 0.978, "next_O_Å": 2.8, "between_those_O_Å": 2.89, "nearest_O's_metals": "In at 2.14 Å (6 O), In at 2.15 Å (6 O)", "other_H_Å": 1.662, "Bader_charge_e": 0.57}]}, "end_over_the_start_eV": {"r²SCAN": -0.23, "HSE06": -0.28, "DD-PBE0": -0.28, "HISS": -0.2}, "barrier_eV": {"r²SCAN": 0.43, "HSE06": 0.44, "DD-PBE0": 0.46, "HISS": 0.6, "HSE06, relaxed": 0.41}, "barrier's_range_across_methods": {"eV": 0.19, "percent_of_their_mean": 41}, "zero-point_change_eV": -0.06, "rates": {"100 °C": {"prefactor_THz": 95.0, "log10_of_the_rate_per_second": {"r²SCAN": 8.2, "HSE06": 8.0, "DD-PBE0": 7.8, "HISS": 5.9, "HSE06, relaxed": 8.5}, "range_in_decades": 2.6, "H's_rate_over_D's": 2.4}, "250 °C": {"prefactor_THz": 43.0, "log10_of_the_rate_per_second": {"r²SCAN": 9.5, "HSE06": 9.4, "DD-PBE0": 9.3, "HISS": 7.9, "HSE06, relaxed": 9.7}, "range_in_decades": 1.8, "H's_rate_over_D's": 2.1}, "400 °C": {"prefactor_THz": 27.0, "log10_of_the_rate_per_second": {"r²SCAN": 10.2, "HSE06": 10.1, "DD-PBE0": 10.0, "HISS": 9.0, "HSE06, relaxed": 10.4}, "range_in_decades": 1.4, "H's_rate_over_D's": 2.0}}, "notes": ["At the end, relaxing in HSE06 led to another structure, with a move of 0.7 Å, so that has no value."]}, {"hop": "from H₂ to one H on metal and a hydroxyl", "saddles_on_the_way": 2, "H_moves_Å": [1.13, 0.89], "film's_change": {"furthest_move": "O by 0.93 Å", "move_over_0.5_Å": "1 O", "bonds_broken": "1 Zn–O", "bonds_made": "1 Ga–O and 1 Zn–O"}, "saddle": {"its_unstable_mode_moves_most": "H", "hydrogen": [{"nearest_O_Å": 1.26, "next_O_Å": 2.46, "between_those_O_Å": 2.49, "nearest_O's_metals": "Zn at 1.96 Å (4 O), In at 2.07 Å (5 O), Ga at 2.08 Å (5 O)", "other_H_Å": 0.984, "Bader_charge_e": 0.38}, {"nearest_O_Å": 2.243, "its_metals": "In at 2.09 Å (4 O)", "other_H_Å": 0.984, "Bader_charge_e": -0.4}], "atoms_within_3.5_Å_of_the_moving_H_xyz": "H 0.00 0.00 0.00; H -0.62 -0.62 0.45; O 0.84 0.79 -0.50; Zn 0.67 2.09 0.95; O 1.55 0.46 1.86; In 0.43 -1.30 2.13; Ga 2.65 0.05 0.20; In 0.36 0.92 -2.51; Zn 0.96 -2.20 -1.33; O -1.67 1.67 -1.72; O 1.10 -2.64 0.65; Zn -2.44 1.88 0.13; O 2.58 -1.10 -1.31; O 0.22 -1.18 -2.97; O -1.10 2.78 1.25; O -1.24 -0.40 3.11", "imaginary_wavenumber_cm⁻¹": 848}, "end": {"hydrogen_is": "one H on metal and a hydroxyl", "hydrogen": [{"nearest_O_Å": 0.997, "next_O_Å": 2.48, "between_those_O_Å": 2.51, "nearest_O's_metals": "Zn at 2.00 Å (4 O), In at 2.09 Å (6 O), Ga at 2.27 Å (5 O)", "other_H_Å": 1.522, "Bader_charge_e": 0.55}, {"nearest_O_Å": 2.51, "its_metals": "In at 1.86 Å (4 O)", "other_H_Å": 1.522, "Bader_charge_e": -0.45}]}, "end_over_the_start_eV": {"r²SCAN": 0.44, "HSE06": 0.27, "DD-PBE0": 0.26, "HISS": 0.24, "HSE06, relaxed": 0.26}, "barrier_eV": {"r²SCAN": 0.65, "HSE06": 0.58, "DD-PBE0": 0.59, "HISS": 0.65, "HSE06, relaxed": 0.57}, "barrier's_range_across_methods": {"eV": 0.08, "percent_of_their_mean": 12}, "zero-point_change_eV": -0.03, "rates": {"100 °C": {"prefactor_THz": 8.8, "log10_of_the_rate_per_second": {"r²SCAN": 4.2, "HSE06": 5.1, "DD-PBE0": 5.0, "HISS": 4.2, "HSE06, relaxed": 5.2}, "range_in_decades": 1.0, "H's_rate_over_D's": 2.9}, "250 °C": {"prefactor_THz": 4.0, "log10_of_the_rate_per_second": {"r²SCAN": 6.4, "HSE06": 7.0, "DD-PBE0": 6.9, "HISS": 6.4, "HSE06, relaxed": 7.1}, "range_in_decades": 0.7, "H's_rate_over_D's": 2.4}, "400 °C": {"prefactor_THz": 2.5, "log10_of_the_rate_per_second": {"r²SCAN": 7.6, "HSE06": 8.0, "DD-PBE0": 8.0, "HISS": 7.6, "HSE06, relaxed": 8.1}, "range_in_decades": 0.6, "H's_rate_over_D's": 2.2}}}]}], "note_on_the_runs": "A run of rough relaxations has up to four, with the time of all and the steps of the longest.", "run_times": ["rough r²SCAN relaxations of a search, in our DFT code, 9 runs (163 atoms): 168 to 447 s each on 8 vCPUs (AMD EPYC).", "rough r²SCAN bands, with their saddles and descents, in our DFT code, 27 runs (163 atoms): 394 to 1,867 s each on 8 vCPUs (AMD EPYC, Intel Xeon).", "r²SCAN saddle search and single point, in our DFT code, 3 runs (163 atoms): 186 to 236 s each on 8 vCPUs (AMD EPYC).", "single points in HSE06, DD-PBE0, HISS, with the search for lower states, in our DFT code, 5 runs (163 atoms): 36 to 41 s each on one H200.", "HSE06 saddle search and single point, in our DFT code, 3 runs (163 atoms): 28 to 65 s each on one H200.", "r²SCAN relaxation and single point, in our DFT code, 3 runs (163 atoms): 144 to 177 s each on 8 vCPUs (AMD EPYC).", "single points in HSE06, DD-PBE0, HISS, with the search for lower states, in our DFT code (163 atoms): 45 s on one H100.", "HSE06 relaxation and single point, in our DFT code, 3 runs (163 atoms): 20 to 29 s each on one H200.", "the whole cell's rough r²SCAN force constants, by finite differences, in our DFT code, 4 runs (163 atoms): 150 to 169 s each on one H200."]}